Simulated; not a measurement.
{"formula": "Ag2AlTe3", "space_group": "Cc", "property": "orbital make-up of the electronic states", "method": {"name": "r²SCAN+rVV10, with Löwdin's projections of the states", "program": "our DFT code", "known_error": "In our tests on 61 crystals, our DFT code and VASP agreed within 0.05 eV on a centre and 1 point on a share nine times in ten, but another choice of orbitals often changes a share by 10 to 60% of itself, and typically moves a centre by 0.1 eV, or by 0.3 for an early metal's d and 0.7 for a metal's p."}, "notes": ["Our DFT code projects the states on free atoms' orbitals, made orthogonal by Löwdin's method, and our own script averages over energy, so counts and shares are approximate.", "A shell's centre is the mean energy of the middle 80% of its filled states, over all its element's atoms, and its marks are the means around their 10% and 90% points. Its count includes its share of the bonds, so a formally empty shell has one too.", "Energies are from the Fermi level, and states are counted down to −12 eV, or −17 for Al 3p, Te 5s and Te 5p. A shell may have gaps between its marks, so its centre is a mean and needn't be a level. Weight in a distant band can pull a mark far out, and the centre too.", "Densities of states are of both spins, and are converged to about 5%, except beside narrow peaks and in dips. Those at the Fermi level are averaged over about 0.1 eV, so beside a steep edge they take in its tail.", "The rest of the states lies in shells that aren't named, such as most elements' outer s, or in no orbital, as between the atoms. Most metals' empty p shells aren't projected on, so their neighbours' counts and shares take in part of that weight.", "These states are calculated without spin–orbit coupling, which would split Te 5p."], "structure": {"cell": {"a": 7.649, "b": 13.387, "c": 7.51, "beta": 108.82}, "sites": [["Ag", "4a", 0, 0.0844, 0], ["Ag", "4a", 0.0059, 0.2542, 0.4993], ["Al", "4a", 0.015, 0.4184, 0.0093], ["Te", "4a", 0.3845, 0.0768, 0.1361], ["Te", "4a", 0.3842, 0.2425, 0.6159], ["Te", "4a", 0.3739, 0.4146, 0.1174]], "relaxed_in": "r²SCAN+rVV10", "starting_structure": "a guess, made by putting other elements into a known structure and scaling its cell"}, "values": {"filled_shells": {"Ag 4d": {"electrons_per_atom": 9.8, "centre_eV": -4.01, "lower_mark_eV": -4.6, "upper_mark_eV": -2.3}, "Al 3p": {"electrons_per_atom": 1.8, "centre_eV": null, "lower_mark_eV": null, "upper_mark_eV": -1.4}, "Te 5s": {"electrons_per_atom": 1.7, "centre_eV": -11.17, "lower_mark_eV": -11.7, "upper_mark_eV": -7.5}, "Te 5p": {"electrons_per_atom": 4.5, "centre_eV": -2.52, "lower_mark_eV": -4.9, "upper_mark_eV": -0.5}}, "states_at_the_fermi_level_per_eV_per_atom": 0.54, "mean_states_per_eV_per_atom_in_ranges_from_the_fermi_level": {"−1.5 to 0 eV": 0.72, "−0.3 to 0 eV": 0.53, "0 to 0.3 eV": 0.47, "0 to 1.5 eV": 0.11}, "shares_at_the_fermi_level_percent": {"Te 5p": 77, "Ag 4d": 17, "Al 3p": 2, "Te 5s": 1, "the rest": 4}, "states_at_the_fermi_level_per_eV_per_atom_of_its_element": {"Ag 4d": 0.27, "Al 3p": 0.051, "Te 5s": 0.007, "Te 5p": 0.83}}, "ground_state": {"method": "r²SCAN+rVV10", "program": "our DFT code", "energy_above_hull_meV_per_atom": 61, "magnetic_order": "none"}, "notes_on_the_results": {"notes": ["Part of Al 3p lies far down, among the s bands, which pull its lower mark down to −11.2 eV, and can pull its centre too, which comes out at −4.90 eV, so neither is given as a value.", "Within 1.5 eV of the Fermi level the density of states, per eV and atom and averaged over about 0.1 eV, is highest (0.89) at −1.15 eV. It stays above half of that from −2.53 to +0.18 eV, which reaches beyond those 1.5 eV. Within 1.5 eV of the Fermi level it is lowest (0.000) at +1.35 eV."]}, "run_times": {"this_property": ["Our DFT code, r²SCAN+rVV10 single point with density of states (12 atoms, 180 k-points, 1,210-point k-mesh for the density of states): 2.1 min on 16 vCPUs (AMD EPYC)."]}}